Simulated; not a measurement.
{"title": "Diffusion of Pd through Nb₄N₃, as an interstitial", "series": ["Guests in Nb₄N₃, between the sites", "Pd in conducting nitrides, between the sites"], "method": "Plane-wave PAW DFT in our DFT code, in a neutral periodic cell of the ideal crystal, of fixed size, at 0 K, with no zero-point energy or spin–orbit coupling. The learned potentials PET-MAD-S 1.6 and PET-OMat-S 1.0 proposed starting structures, and give none of the values. r²SCAN relaxed them with quicker settings: a 2×2×2 k-mesh, a smearing of 0.2 eV, coarser grids, larger cores for a host's late metals, and plane waves that fade out around 390 eV. r²SCAN's energies are single points at those structures, on a 6×6×6 mesh (interpolated from a coarser one) with that cutoff at 510 eV and a search for lower electronic and magnetic states, and are extrapolated from a smearing of 0.1 eV to none. PBEsol, RPBE and optB86b-vdW gave single points on the coarse mesh, with spin only where r²SCAN has moments and with those structures stretched to each one's own lattice, and take r²SCAN's correction for the mesh.", "search": "As the barrier was high, each potential first led a narrow search of its own. Since a low form had been set aside, a wider search let a displaced atom go about 6.1 Å from the guest, in place of 4.7. That one is kept, and with the quicker settings its highest saddle lay 0.69 eV lower in r²SCAN. In it the potential found 34 forms and tried 149 paths between them. Over all the searches, r²SCAN made 84 relaxations, screened the saddles that could matter by single points, and made 56 climbing-image elastic bands, from bent starts. No saddle's vibrations were calculated. The search lets the guest push out a host atom that stays near, but adds no other defect to the ideal crystal. This is diffusion through the perfect lattice, while in a real film grain boundaries are often much faster.", "definitions": "The migration barrier is the highest saddle of the lowest path found on which the guest can travel without end, over the defect's lowest form. The highest saddle over the guest's own element is the solution energy plus the barrier. The guest comes from face-centred cubic Pd. A relaxation volume is by how much the defect would swell the crystal at a fixed shape (which the bulk modulus also assumes), and directions are on the conventional cell's three axes.", "known_errors": "Interstitials' barriers in compounds haven't been checked against measurements. In tests, a final mesh 1.6 times as dense moved 9 barriers by 0.01 eV on average (0.4% of their size, and 0.03 eV at most), and 21 vacancies' formation energies by 0.03 eV on average (1.4% of their size, and 0.13 eV at most). Cells of twice the size moved 14 barriers by 0.09 eV on average (3.0% of their size, and 0.39 eV at most), and 12 vacancies' formation energies by 0.07 eV on average (2.3% of their size, and 0.29 eV at most). VASP in our DFT code's place moved 7 barriers by 0.01 eV on average (0.3% of their size, and 0.02 eV at most), and 4 vacancies' formation energies by 0.01 eV on average (0.3% of their size, and 0.02 eV at most). The search can miss a lower path or form. Of 53 routes that a test searched again, twice as hard and with other potentials, 4 ended with a saddle or a resting form over 0.1 eV lower, and 2 with one that much higher, by up to 23% of the barrier. ", "host": {"name": "Nb₄N₃", "structure": "Nb₄N₃ type, which is rock salt with ordered vacancies on a quarter of the nitrogen sites", "space_group": "I4/mmm (139)", "r²SCAN lattice constants, Å": [4.396, 4.396, 8.615], "r²SCAN bulk modulus, GPa": 299, "supercell": "112 sites, at least 12.31 Å from their images", "formation energy, eV per atom": {"r²SCAN": -1.13, "PBEsol": -1.17, "RPBE": -0.84, "optB86b-vdW": -1.16}, "r²SCAN mean Bader charges, e": {"Nb": 1.36, "N": -1.82}, "r²SCAN chemical potentials, in eV from the pure elements'": {"Nb-rich (where N vacancies cost nothing)": {"Nb": -0.1, "N": -2.51}, "N-rich (where Nb vacancies cost nothing)": {"Nb": -1.73, "N": -0.34}}}, "values": {"migration barrier, eV": {"r²SCAN": 3.16, "PBEsol": 3.35, "RPBE": 3.0, "optB86b-vdW": 3.29}, "solution energy, eV": {"r²SCAN": 4.05, "PBEsol": 3.9, "RPBE": 3.92, "optB86b-vdW": 3.8}, "highest saddle over the guest's own element, eV": {"r²SCAN": 7.21, "PBEsol": 7.24, "RPBE": 6.92, "optB86b-vdW": 7.09}, "directions": "That barrier is for travel within the (0 0 1) plane or any equivalent.", "migration barrier in all three dimensions (an upper bound), eV": {"r²SCAN": 4.05, "PBEsol": 4.18, "RPBE": 3.72, "optB86b-vdW": 4.08}, "agreement": "r²SCAN, PBEsol, RPBE and optB86b-vdW put the migration barrier from 3.00 to 3.35 eV, a spread of 11% of r²SCAN's value."}, "rates": {"about": "Each is log₁₀ of a rate in s⁻¹, as ν exp(−E/kT) with that functional's energy. ν is 11 THz, the frequency in a sine-shaped well of the limiting hop's r²SCAN height, length and mass. That leaves out the entropy and the number of equivalent hops, which can add two or more decades, and an error of 0.1 eV is 0.75 decades at 400 °C.", "one interstitial's passages over the highest saddle": {"100 °C": {"r²SCAN": -29.7, "PBEsol": -32.2, "RPBE": -27.5, "optB86b-vdW": -31.4}, "400 °C": {"r²SCAN": -10.6, "PBEsol": -12.0, "RPBE": -9.4, "optB86b-vdW": -11.6}, "800 °C": {"r²SCAN": -1.8, "PBEsol": -2.7, "RPBE": -1.0, "optB86b-vdW": -2.4}}}, "the lowest form, in r²SCAN": {"form": "The guest lies off the sites, 2.08 Å from the nearest.", "guest's nearest atoms' distances, Å": {"Nb": [2.4, 2.4, 2.47, 2.47, 2.47, 2.47], "N": [3.08, 3.08, 3.08, 3.08, 3.08, 3.08, 3.08, 3.08]}, "guest's Bader charge, e": -1.12, "guest's Bader volume, Å³": 16.5, "guest's moment, μB": 0.0, "relaxation volume, Å³": 15.5, "atoms around the guest (x y z from it, Å)": "Nb 0.00 0.01 2.40; Nb 0.00 0.00 -2.40; Nb 0.00 -2.47 0.00; Nb 0.00 2.47 0.00; Nb 2.47 0.00 0.00; Nb -2.47 0.00 0.00; N 2.21 0.00 2.15; N 2.21 0.00 -2.15; N 0.00 -2.21 -2.15; N 0.00 2.21 -2.15; N -2.21 0.00 2.15; N 0.00 2.21 2.15; N 0.00 -2.21 2.15; N -2.21 0.00 -2.15; N 2.20 2.20 0.00; N -2.20 2.20 0.00; N 2.20 -2.20 0.00; N -2.20 -2.20 0.00"}, "the highest saddle, in r²SCAN": {"on a hop in which": "an atom of N moves 3.09 Å", "that atom's nearest atoms' distances, Å": {"Nb": [1.9, 1.92, 2.04, 2.3]}, "guest's nearest atoms' distances, Å": {"Nb": [2.38, 2.44, 2.46, 2.47, 2.51, 2.51], "N": [3.03, 3.04, 3.06, 3.06, 3.09]}, "guest's Bader charge, e": -1.17, "guest's Bader volume, Å³": 17.0, "guest's moment, μB": 0.0, "relaxation volume, Å³": 22.4, "atoms around the guest (x y z from it, Å)": "Nb 0.03 0.13 -2.37; Nb -0.11 0.05 2.44; Nb 2.46 0.05 0.13; Nb -0.10 -2.47 0.11; Nb -0.08 2.50 0.08; Nb -2.51 0.03 0.04; N -0.16 -2.25 -2.02; N 2.12 -2.18 0.18; N -2.21 0.04 -2.11; N 2.11 0.04 2.23; N 2.13 2.24 0.08; N -0.09 2.28 -2.09; N -0.09 -2.17 2.24; N -0.07 2.25 2.21; N -2.28 0.05 2.19; N -2.29 -2.18 0.08; N -2.27 2.24 0.07"}, "path": {"about": "Energies here are r²SCAN's with the quicker settings, over form A, which is the lowest with the final ones. These hops can be repeated without end, and each round advances the guest by 4.4 Å along [1 0 0] on average.", "forms": {"A": {"energy, eV": 0.0, "form": "The guest lies off the sites, 2.08 Å from the nearest."}, "B": {"energy, eV": 1.09, "form": "The guest lies off the sites, 2.04 Å from the nearest. Empty or shared site: N (3.0 Å from the guest). An atom of N (5.3 Å from the guest) lies off the sites, 2.14 Å from an atom of Nb."}, "C": {"energy, eV": 1.54, "form": "The guest is on a site of N, 0.06 Å from its centre. An atom of N (3.1 Å from the guest) lies off the sites, 2.14 Å from an atom of Nb."}}, "hops": [{"from": "A", "to": "B", "in which": "an atom of N moves 3.09 Å", "top, eV": 3.27}, {"from": "B", "to": "C", "in which": "the guest moves 2.96 Å", "top, eV": 3.2}, {"from": "C", "to": "B", "in which": "the guest moves 2.96 Å", "top, eV": 3.2}, {"from": "B", "to": "A", "in which": "an atom of N moves 3.09 Å", "top, eV": 3.27}]}, "run_times": ["r²SCAN relaxation of the perfect supercell, in our DFT code (112 atoms): 61 s on 16 vCPUs (AMD EPYC).", "r²SCAN single points at the full cutoff, on the fine mesh with a search for lower electronic states, and on the coarse mesh, in our DFT code (112 atoms): 877 s on 16 vCPUs (AMD EPYC).", "single points in PBEsol, RPBE, optB86b-vdW, in our DFT code (112 atoms): 143 s on 8 vCPUs (AMD EPYC).", "relaxations of a reference crystal or molecule in each functional, in our DFT code, 8 runs (1 to 7 atoms): 7 to 106 s each on 8 vCPUs (AMD EPYC, Intel Xeon).", "a search for forms and paths with the learned potential PET-OMat-S 1.0, which only proposes structures, 2 runs (113 atoms): 1,413 to 2,280 s each on 8 vCPUs (AMD EPYC, Intel Xeon).", "a stretch of the search for the lowest path, which is many r²SCAN relaxations and elastic bands, in our DFT code, 3 runs (113 atoms): 399 to 593 s each on one H100.", "a search for forms and paths with the learned potential PET-MAD-S 1.6, which only proposes structures (113 atoms): 3,561 s on 8 vCPUs (Intel Xeon).", "r²SCAN single points at the full cutoff, on the fine mesh with a search for lower electronic states, and on the coarse mesh, in our DFT code, 4 runs (113 atoms): 40 to 50 s each on one H100.", "single points in PBEsol, RPBE, optB86b-vdW, in our DFT code (113 atoms): 23 s on one H100."]}